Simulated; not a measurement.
{"formula": "Ba2LaCu6", "space_group": "P6/mmm", "property": "orbital make-up of the electronic states", "method": {"name": "r²SCAN, with Löwdin's projections of the states", "program": "our DFT code", "known_error": "In our tests on 61 crystals, our DFT code and VASP agreed within 0.05 eV on a centre and 1 point on a share nine times in ten, but another choice of orbitals often changes a share by 10 to 60% of itself, and typically moves a centre by 0.1 eV, or by 0.3 for an early metal's d and 0.7 for a metal's p."}, "notes": ["Our DFT code projects the states on free atoms' orbitals, made orthogonal by Löwdin's method, and our own script averages over energy, so counts and shares are approximate.", "A shell's centre is the mean energy of the middle 80% of its filled states, over all its element's atoms, and its marks are the means around their 10% and 90% points. Its count includes its share of the bonds, so a formally empty shell has one too.", "Energies are from the Fermi level, and states are counted down to −12 eV, or −17 for Ba 5p and La 5d. A shell may have gaps between its marks, so its centre is a mean and needn't be a level. Weight in a distant band can pull a mark far out, and the centre too.", "Densities of states are of both spins, and are converged to about 5%, except beside narrow peaks and in dips. Those at the Fermi level are averaged over about 0.1 eV, so beside a steep edge they take in its tail.", "The rest of the states lies in shells that aren't named, such as most elements' outer s, or in no orbital, as between the atoms. Most metals' empty p shells aren't projected on, so their neighbours' counts and shares take in part of that weight.", "The empty d shell of Ba is projected on for the shares, and not for the counts.", "The d shells of Ba and La are wide enough to take in part of the neighbours' states, so their weight in the filled states and at the Fermi level can be too high.", "The f shell of La is empty in the free atom, so its count is mixed in from other states, and its weight in the filled states and at the Fermi level depends much on the projection.", "These states are calculated without spin–orbit coupling, which would split Ba 5p."], "structure": {"cell": {"a": 7.565, "c": 4.194}, "sites": [["Ba", "2c", "1/3", "2/3", 0], ["La", "1a", 0, 0, 0], ["Cu", "6k", 0.3249, 0, 0.5]], "relaxed_in": "r²SCAN", "starting_structure": "a guess, made by putting other elements into a known structure and scaling its cell"}, "values": {"filled_shells": {"Ba 5p": {"electrons_per_atom": 6.0, "centre_eV": -13.65, "lower_mark_eV": -13.9, "upper_mark_eV": -13.2}, "La 5d": {"electrons_per_atom": 2.3, "centre_eV": -2.29, "lower_mark_eV": -4.5, "upper_mark_eV": -0.2}, "La 4f": {"electrons_per_atom": 0.2, "centre_eV": -1.95, "lower_mark_eV": -3.7, "upper_mark_eV": -0.1}, "Cu 3d": {"electrons_per_atom": 9.8, "centre_eV": -3.0, "lower_mark_eV": -3.6, "upper_mark_eV": -2.3}}, "states_at_the_fermi_level_per_eV_per_atom": 0.62, "mean_states_per_eV_per_atom_in_ranges_from_the_fermi_level": {"−1.5 to 0 eV": 0.38, "−0.3 to 0 eV": 0.52, "0 to 0.3 eV": 0.58, "0 to 1.5 eV": 0.98}, "shares_at_the_fermi_level_percent": {"Ba 5d": 31, "La 5d": 24, "Cu 3d": 7, "La 4f": 2, "the rest": 36}, "states_at_the_fermi_level_per_eV_per_atom_of_its_element": {"Ba 5d": 0.85, "La 5d": 1.31, "La 4f": 0.12, "Cu 3d": 0.067}}, "ground_state": {"method": "r²SCAN", "program": "our DFT code", "energy_above_hull_meV_per_atom": 80, "magnetic_order": "none"}, "notes_on_the_results": {"notes": ["Within 1.5 eV of the Fermi level the density of states, per eV and atom and averaged over about 0.1 eV, is highest (1.79) at +1.30 eV. Within 1.5 eV of the Fermi level it is lowest (0.26) at −0.50 eV."]}, "run_times": {"this_property": ["Our DFT code, r²SCAN single point with density of states, 2 runs (9 atoms, 324 k-points, 1,600-point k-mesh for the density of states): 15 to 16 s each on 16 vCPUs (AMD EPYC).", "Of these, the runs added for the analysis of the shells (methods run: r²SCAN) used 4.0 vCPU-minutes.", "Of these, the runs added for the analysis of the Fermi level (methods run: r²SCAN) used 4.3 vCPU-minutes.", "A calculation may also rest on runs that weren't added for it."]}}